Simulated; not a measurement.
{"formula": "Ba2Cd(OH)6", "space_group": "P2_1/c", "property": "band gap", "method": {"name": "HSE06, without phonons or spin–orbit coupling, but for the values that name the coupling", "program": "dft", "known_error": "In our tests on crystals other than halides to which it gave 4 to 6 eV, HSE06 missed 14 measured band gaps by 0.4 eV on average, nearly always too narrow, and 28 edges of absorption by as much, either way."}, "structure": {"cell": {"a": 6.046, "b": 6.554, "c": 10.498, "beta": 124.63}, "sites": [["Ba", "4e", 0.274, 0.0668, 0.7457], ["Cd", "2a", 0, 0, 0], ["O", "4e", 0.164, 0.0295, 0.2573], ["O", "4e", 0.2252, 0.7088, 0.0415], ["O", "4e", 0.3809, 0.2154, 0.0513], ["H", "4e", 0.2947, 0.1787, 0.4731], ["H", "4e", 0.3076, 0.5681, 0.8178], ["H", "4e", 0.3162, 0.7105, 0.9898]], "relaxed_in": "r²SCAN", "starting_structure": "a guess, made by putting other elements into another crystal's structure, and relaxing or resizing it with learned potentials"}, "values": {"band_gap_eV": 4.9, "gap_type": "direct", "valence_top_at": "Γ", "conduction_bottom_at": "Γ", "least_direct_gap_eV": 4.9, "band_gap_with_spin_orbit_eV": 4.9}, "ground_state": {"method": "r²SCAN", "program": "dft", "energy_above_hull_meV_per_atom": 0, "band_gap_eV": 3.84, "magnetic_order": "none"}, "notes_on_the_results": {"notes": ["Spin–orbit coupling doesn't change the gap in r²SCAN on this structure, and so is taken not to change HSE06's."]}, "run_times": {"this_property": ["HSE06 single point with band energies (30 atoms, 18 k-points, bands at 6 k-points): 15 s on 16 vCPUs (AMD EPYC).", "r²SCAN+SOC single point with band energies (30 atoms, 36 k-points, with a search for the band edges over many further k-points): 20 s on 16 vCPUs (AMD EPYC).", "Together these used 9.3 vCPU-minutes.", "Of these, the runs added for a study of the band edges with spin–orbit coupling (methods run: r²SCAN+SOC) used 5.3 vCPU-minutes.", "A calculation may also rest on runs that weren't added for it."]}}